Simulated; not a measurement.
{"material": "Fddd InOF(100) on I-42d MgSiAs₂(110)", "family": "junctions of semiconductors and insulators", "design": {"substrate": "MgSiAs2", "film": "InOF", "fit": 1}, "method": "One abrupt interface between two stoichiometric slabs in vacuum, at 0 K, with the film strained to the substrate. Indices are on the axes of each space group's standard setting. Each crystal was relaxed beforehand in r²SCAN+rVV10 in VASP. The learned potential PET-MAD ranked its faces and endings, and with D3 chose the arrangement, and but for magnetic metals and some other magnets set the film's thinning and inner displacements and each slab's far face, which DFT holds as they are. r²SCAN+rVV10 in our DFT code (PAW, 480 eV, dipole correction) relaxed up to 6 Å on each side of the interface, and the same atoms of each slab alone, for up to three pairs of endings. The values are those of the pair with the highest work of separation less the cost of its two cuts, which is the potential's less what the bare slabs gain in DFT. Band edges are those of the unstrained bulk crystals in HSE06, plus any spin–orbit shift from r²SCAN in VASP, lined up by the atoms' potentials in each slab's middle, and followed to the interface along any field there.", "check_against_measurements": {"summary": "The valence offsets were compared with published measurements on 103 pairs, whatever face was measured, and the conduction offsets on 40, many of them derived from measured gaps. They were 0.91 and 0.93 eV off (root mean square). Half of the valence offsets were within 0.38 eV, but 19 missed by over 1 eV, and the worst by 3.9 eV. Sorted afterwards, those with a face that is said to be made neutral by a partly filled plane, or with a warning of a field, did no better than predicting no change, and those with a gap of over 6 eV were about 1.2 eV off. The work and the dipole are unchecked. About a fifth of the library was added after this comparison: most of its magnets, ordered alloys and semimetals, every crystal of over 24 atoms, and those with Pr, Nd or a noble gas.", "properties": {"valence offset": {"bar": "missed, with a mean error in a change of 0.92 eV, against a bar of 0.35 and 1.76 for predicting no change", "least_change_taken_as_resolved": "0.95 eV"}, "conduction offset": {"bar": "missed, with a mean error in a change of 0.70 eV, against a bar of 0.35 and 1.42 for predicting no change", "least_change_taken_as_resolved": "0.95 eV"}}}, "known_limit": "Our DFT code often warns that a k-mesh, which is shifted off Γ, lacks the crystal's symmetry. For 107 bulk crystals with that warning, the HSE06 gaps were within 0.1 eV of VASP's. Its effect on the slabs is untested.", "warnings": ["Nothing tests how far the two crystals would react in time, or whether this interface could be grown. Other faces, endings or oxygen contents can give very different values."], "caution": "Some of these results are doubtful; see the notes after them.", "substrate": {"formula": "MgSiAs2", "space_group": "I-42d", "lattice_lengths_A": [5.901, 5.901, 10.67], "face": "(110)", "cells_in_the_ending": 1, "outer_planes_before_relaxing": "MgSiAs, As at 0.3 Å, MgSiAs at 2.2 Å, As at 2.4 Å", "on_the_relaxed_bare_face": "each element's outermost atom lies at a depth of 0.0 Å for As, 0.8 Å for Mg and 0.9 Å for Si", "hse06_gap_eV": 1.76, "r2scan_rvv10_gap_without_spin_orbit_coupling_eV": 1.47, "spin_orbit_coupling_included": true, "bare_ionisation_energy_eV": 5.51, "bare_electron_affinity_eV": 3.75}, "film": {"formula": "InOF", "space_group": "Fddd", "lattice_lengths_A": [7.045, 8.39, 10.218], "face": "(100)", "cells_in_the_ending": 1, "outer_planes_before_relaxing": "F, In₂O₂ at 0.9 Å, F₂ at 1.8 Å, In₂O₂ at 2.6 Å (the cut goes through a plane of F₂, and leaves it partly filled, with F)", "on_the_relaxed_bare_face": "each element's outermost atom lies at a depth of 0.0 Å for F, 1.5 Å for O and 1.5 Å for In", "note": "The lattice lengths are the unstrained crystal's, and the bare levels the strained film's.", "hse06_gap_eV": 3.14, "r2scan_rvv10_gap_without_spin_orbit_coupling_eV": 2.12, "spin_orbit_coupling_included": true, "bare_ionisation_energy_eV": 9.38, "bare_electron_affinity_eV": 6.24}, "fit": "1 cell of InOF(100) on 1 of MgSiAs₂(110), with [011] along [1-11], in 44.5 Å² and 110 atoms; the film is strained by +4.4% and −0.5% in the plane and −1.4% along its normal", "values": {"valence_offset_eV": -3.1, "conduction_offset_eV": -1.72, "work_of_separation_J_per_m2": 2.18, "shortest_distance_across_A": 1.68, "interface_dipole_eV": 0.77, "alignment": "staggered (type II), with the lower conduction edge in InOF and the higher valence edge in MgSiAs₂"}, "standard_errors": {"valence_offset_eV": 0.2, "conduction_offset_eV": 0.2, "interface_dipole_eV": 0.2}, "definitions": {"valence_offset_eV": "The film's valence edge less the substrate's.", "conduction_offset_eV": "The film's conduction edge less the substrate's.", "work_of_separation_J_per_m2": "The energy to part the interface into two relaxed slabs, with the film still strained.", "shortest_distance_across_A": "The shortest distance between an atom of the substrate and one of the film.", "interface_dipole_eV": "How far joining raises the film's levels against the substrate's, from where a common vacuum level puts them.", "standard_errors": "Rough allowances for tied endings, a field in a slab, charge in r²SCAN's bands or a semimetal's gap on the k-mesh. They aren't statistical, and leave out the method's own error."}, "search": ["the learned potential PET-MAD, with D3's dispersion, relaxed 32 placings, and has a work of separation of 2.28 J/m² for this one", "MgSiAs₂ ends, before relaxing and in one cell of its face, in MgSiAs, As at 0.3 Å, MgSiAs at 2.2 Å, As at 2.4 Å", "InOF ends, before relaxing and in one cell of its face, in F, In₂O₂ at 0.9 Å, F₂ at 1.8 Å, In₂O₂ at 2.6 Å (the cut goes through a plane of F₂, and leaves it partly filled, with F)"], "other_endings": [], "bonding": "shortest distance across 1.68 Å (O–Si, the film's atom first); contacts within 1.17 times their covalent radii and 0.7 Å of both atoms' shortest: O–Si 2.2 per nm² at 1.68 Å, F–Mg 2.2 per nm² at 1.89 Å, O–Mg 2.2 per nm² at 2.11 Å, In–As 4.5 per nm² at 2.56–2.60 Å", "structure": {"cell_A": [[6.773, 0.0, 0.0], [-1.632, 6.573, 0.0], [0.0, 0.0, 56.0]], "symbols": "As Mg Si As As Mg Si As As Mg Si As As Mg Si As As Mg Si As As Mg Si As As Mg Si As As Mg Si As As Mg Si As As Mg Si As As Mg Si As F In In O O F F In In O O F F In In O O F F In In O O F F In In O O F F In In O O F F In In O O F F In In O O F F In In O O F F In In O O F F In In O O F", "substrate_atoms": 44, "positions_from_the_learned_potential_A": [[2.39, 0.63, 7.0], [2.84, 3.06, 7.78], [-1.13, 6.44, 7.88], [5.25, 4.17, 7.43], [5.78, 0.91, 9.33], [3.32, 0.01, 9.42], [-0.79, 3.27, 9.49], [1.44, 4.01, 9.72], [4.84, 3.98, 11.45], [5.12, 6.57, 11.61], [2.59, 3.29, 11.63], [2.43, 0.93, 11.74], [1.61, 4.23, 13.54], [-0.82, 3.29, 13.69], [3.39, -0.0, 13.69], [5.63, 0.7, 13.84], [2.24, 0.7, 15.63], [2.57, 3.29, 15.78], [0.0, 0.0, 15.78], [5.0, 4.23, 15.93], [5.81, 0.94, 17.72], [1.75, 6.57, 17.87], [-0.82, 3.29, 17.87], [1.43, 3.99, 18.02], [4.81, 3.99, 19.8], [0.0, 0.0, 19.95], [2.57, 3.29, 19.95], [2.43, 0.94, 20.1], [1.61, 4.23, 21.89], [-0.82, 3.29, 22.04], [3.39, -0.0, 22.04], [5.63, 0.7, 22.19], [2.24, 0.7, 23.94], [2.5, 3.3, 24.22], [6.77, 0.0, 24.14], [4.95, 4.22, 24.24], [5.9, 0.87, 26.13], [1.86, 6.52, 26.08], [5.87, 3.24, 26.18], [1.3, 4.01, 26.45], [4.57, 4.14, 27.95], [-1.4, 6.57, 28.58], [2.42, 3.22, 28.38], [2.61, 0.95, 28.19], [0.74, 6.37, 49.0], [3.42, 0.39, 47.47], [5.16, 2.95, 47.0], [3.22, 2.59, 47.48], [5.46, 0.89, 47.36], [5.48, 5.0, 46.88], [1.85, 5.03, 46.54], [2.07, 3.03, 45.79], [0.01, 0.29, 45.82], [2.14, 0.79, 45.75], [-0.04, 2.59, 45.68], [4.17, 3.39, 44.99], [3.28, 6.55, 44.78], [-0.69, 3.64, 43.88], [1.29, 6.29, 44.04], [-0.87, 5.82, 44.03], [1.45, 4.07, 44.0], [2.84, 1.69, 43.18], [6.16, 1.67, 43.09], [4.66, 6.27, 42.26], [2.6, 3.64, 42.26], [4.77, 4.07, 42.26], [2.5, 5.84, 42.26], [1.46, 0.03, 41.39], [0.65, 3.31, 41.39], [3.41, 0.35, 40.53], [5.48, 2.98, 40.53], [3.31, 2.55, 40.53], [5.58, 0.78, 40.53], [5.32, 4.95, 39.66], [1.93, 4.96, 39.65], [2.09, 2.98, 38.79], [0.03, 0.35, 38.79], [2.2, 0.78, 38.79], [-0.08, 2.55, 38.79], [4.03, 3.32, 37.92], [4.86, 0.03, 37.92], [-0.79, 3.64, 37.05], [1.28, 6.27, 37.05], [-0.89, 5.84, 37.05], [1.38, 4.06, 37.05], [2.75, 1.67, 36.18], [6.14, 1.67, 36.18], [4.66, 6.27, 35.32], [2.6, 3.64, 35.32], [4.77, 4.07, 35.31], [2.5, 5.84, 35.31], [-0.22, 6.57, 34.33], [0.69, 3.41, 34.33], [3.4, 0.41, 33.67], [5.49, 3.0, 33.6], [3.3, 2.6, 33.6], [5.57, 0.8, 33.52], [5.06, 4.89, 32.72], [1.82, 5.06, 32.33], [2.12, 2.97, 31.86], [0.09, 0.3, 31.88], [2.22, 0.82, 31.9], [-0.0, 2.62, 31.82], [4.09, 2.83, 31.05], [3.48, 6.33, 30.76], [5.87, 3.51, 30.12], [1.42, 6.16, 30.32], [-0.68, 5.63, 30.3], [1.76, 3.87, 29.77], [6.38, 1.56, 29.39]], "relaxed_positions_A": [[2.39, 0.63, 7.0], [2.84, 3.06, 7.78], [-1.13, 6.44, 7.88], [5.25, 4.17, 7.43], [5.78, 0.91, 9.33], [3.32, 0.01, 9.42], [-0.79, 3.27, 9.49], [1.44, 4.01, 9.72], [4.84, 3.98, 11.45], [5.12, 6.57, 11.61], [2.59, 3.29, 11.63], [2.43, 0.93, 11.74], [1.61, 4.23, 13.54], [-0.82, 3.29, 13.69], [3.39, 0.0, 13.69], [5.63, 0.7, 13.84], [2.24, 0.7, 15.63], [2.57, 3.29, 15.78], [0.0, 0.0, 15.78], [5.0, 4.23, 15.93], [5.81, 0.94, 17.72], [1.75, 6.57, 17.87], [-0.82, 3.29, 17.87], [1.43, 3.99, 18.02], [4.81, 3.99, 19.8], [0.0, 0.0, 19.95], [2.57, 3.29, 19.95], [2.43, 0.94, 20.1], [1.61, 4.23, 21.89], [-0.82, 3.29, 22.04], [3.39, 0.0, 22.04], [5.63, 0.7, 22.19], [2.23, 0.71, 23.94], [2.49, 3.3, 24.19], [6.76, -0.0, 24.14], [4.94, 4.21, 24.24], [5.92, 0.87, 26.15], [1.87, 6.53, 26.05], [5.88, 3.22, 26.15], [1.3, 4.02, 26.47], [4.6, 4.1, 27.95], [-1.42, 6.54, 28.56], [2.42, 3.23, 28.39], [2.6, 0.95, 28.18], [0.73, 6.4, 48.99], [3.41, 0.42, 47.46], [5.16, 2.97, 46.99], [3.21, 2.61, 47.47], [5.45, 0.91, 47.35], [5.47, 5.02, 46.87], [1.85, 5.05, 46.53], [2.06, 3.05, 45.78], [0.0, 0.31, 45.82], [2.13, 0.81, 45.74], [-0.04, 2.61, 45.67], [4.16, 3.41, 44.98], [3.28, 6.57, 44.77], [-0.69, 3.66, 43.88], [1.28, 6.31, 44.03], [-0.88, 5.84, 44.02], [1.44, 4.09, 43.99], [2.83, 1.71, 43.17], [6.15, 1.69, 43.08], [4.65, 6.29, 42.26], [2.59, 3.66, 42.26], [4.76, 4.09, 42.25], [2.49, 5.86, 42.25], [1.46, 0.05, 41.38], [0.65, 3.34, 41.39], [3.41, 0.37, 40.52], [5.47, 3.0, 40.52], [3.3, 2.58, 40.52], [5.57, 0.8, 40.52], [5.32, 4.97, 39.65], [1.93, 4.98, 39.64], [2.08, 3.01, 38.78], [0.02, 0.37, 38.78], [2.19, 0.8, 38.78], [-0.08, 2.57, 38.78], [4.03, 3.34, 37.91], [4.85, 0.05, 37.91], [-0.8, 3.66, 37.04], [1.27, 6.29, 37.04], [-0.9, 5.86, 37.04], [1.37, 4.09, 37.04], [2.74, 1.69, 36.17], [6.13, 1.69, 36.17], [4.65, 6.29, 35.31], [2.59, 3.66, 35.31], [4.76, 4.09, 35.31], [2.49, 5.86, 35.31], [-0.18, 6.6, 34.43], [0.64, 3.44, 34.43], [3.4, 0.42, 33.63], [5.48, 3.03, 33.56], [3.28, 2.62, 33.61], [5.56, 0.84, 33.53], [5.08, 4.99, 32.81], [1.77, 5.05, 32.4], [2.13, 2.99, 31.84], [0.06, 0.34, 31.81], [2.21, 0.84, 31.89], [0.02, 2.67, 31.86], [4.14, 2.87, 31.13], [3.42, 6.24, 30.85], [5.92, 3.49, 30.1], [1.38, 6.16, 30.31], [-0.69, 5.61, 30.31], [1.74, 3.85, 29.79], [6.43, 1.43, 29.61]], "largest_force_eV_per_A": 0.065}, "notes_on_the_results": {"warnings": ["InOF's bare levels, and so the dipole, are those of its partly filled plane, and may be far from a real surface's. So may the line-up, where the crystals hardly bond.", "In r²SCAN's narrower gaps the two crystals' bands overlap, so charge that passes between them may make the offsets too small."]}, "run_times": ["structure search with the learned potential PET-MAD and D3 (110 atoms): 501 s on 16 vCPUs (AMD EPYC).", "r²SCAN+rVV10 potentials and edges of a bulk crystal in our DFT code, 2 runs (8 to 12 atoms): 14 to 18 s each on 16 vCPUs (AMD EPYC, Intel Xeon).", "HSE06 band edges of a bulk crystal in our DFT code, 2 runs (8 to 12 atoms): 10 to 16 s each on 16 vCPUs (AMD EPYC).", "r²SCAN+rVV10 relaxation of a slab in our DFT code, 3 runs (44 to 110 atoms): 94 to 449 s each on 16 vCPUs (AMD EPYC, Intel Xeon).", "r²SCAN+rVV10 single point of a slab in our DFT code, 3 runs (44 to 110 atoms): 33 to 134 s each on 16 vCPUs (AMD EPYC)."]}